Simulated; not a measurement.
{"formula": "CsSbTe2", "space_group": "P2_1/c", "property": "orbital make-up of the electronic states", "method": {"name": "r²SCAN+rVV10, with Löwdin's projections of the states", "program": "our DFT code", "known_error": "In our tests on 61 crystals, our DFT code and VASP agreed within 0.05 eV on a centre and 1 point on a share nine times in ten, but another choice of orbitals often changes a share by 10 to 60% of itself, and typically moves a centre by 0.1 eV, or by 0.3 for an early metal's d and 0.7 for a metal's p."}, "notes": ["Our DFT code projects the states on free atoms' orbitals, made orthogonal by Löwdin's method, and our own script averages over energy, so counts and shares are approximate.", "A shell's centre is the mean energy of the middle 80% of its filled states, over all its element's atoms, and its marks are the means around their 10% and 90% points. Its count includes its share of the bonds, so a formally empty shell has one too.", "Energies are from the valence-band top, and states are counted down to −17 eV. A shell may have gaps between its marks, so its centre is a mean and needn't be a level. Weight in a distant band can pull a mark far out, and the centre too.", "The shares of the highest filled and the lowest empty state are means over any states that are degenerate with them. Those within 0.3 eV can differ, since a flatter band nearby can outweigh that state.", "The rest of the states lies in shells that aren't named, such as most elements' outer s, or in no orbital, as between the atoms. Most metals' empty p shells aren't projected on, so their neighbours' counts and shares take in part of that weight.", "The empty d shell of Cs isn't projected on, so the other atoms' shares take in part of that weight.", "These states are calculated without spin–orbit coupling, which would split Cs 5p, Sb 5p and Te 5p.", "The remaining notes are on the crystal's structure and ground state.", "Without spin–orbit coupling, a narrow gap in r²SCAN+rVV10 of a compound of Sb, Te, Hg or Tl can be too wide as well as too narrow."], "values": {"filled_shells": {"Cs 5p": {"electrons_per_atom": 6.0, "centre_eV": -8.58, "lower_mark_eV": -8.8, "upper_mark_eV": -8.3}, "Sb 5s": {"electrons_per_atom": 1.8, "centre_eV": -8.83, "lower_mark_eV": -12.0, "upper_mark_eV": -3.0}, "Sb 5p": {"electrons_per_atom": 2.9, "centre_eV": null, "lower_mark_eV": null, "upper_mark_eV": -1.5}, "Te 5s": {"electrons_per_atom": 1.8, "centre_eV": -10.35, "lower_mark_eV": -11.9, "upper_mark_eV": -6.9}, "Te 5p": {"electrons_per_atom": 4.6, "centre_eV": -1.7, "lower_mark_eV": -4.5, "upper_mark_eV": -0.4}}, "shares_within_0.3_eV_of_the_valence_band_top_percent": {"Te 5p": 81, "Sb 5p": 8, "Sb 5s": 7, "Te 5s": 1, "the rest": 3}, "shares_within_0.3_eV_of_the_conduction_band_bottom_percent": {"Te 5p": 43, "Sb 5p": 34, "Sb 5s": 9, "Te 5s": 6, "the rest": 9}, "shares_of_the_highest_filled_state_percent": {"Te 5p": 77, "Sb 5p": 13, "Sb 5s": 6, "Te 5s": 1, "the rest": 2}, "shares_of_the_lowest_empty_state_percent": {"Sb 5p": 38, "Te 5p": 36, "Te 5s": 9, "Sb 5s": 9, "the rest": 8}}, "structure": {"cell": {"a": 7.777, "b": 10.88, "c": 8.012, "beta": 102.61}, "sites": [["Cs", "4e", 0.1783, 0.0532, 0.2808], ["Sb", "4e", 0.4116, 0.6702, 0.3688], ["Te", "4e", 0.1586, 0.7533, 0.5398], ["Te", "4e", 0.3269, 0.0761, 0.7919]], "relaxed_in": "r²SCAN+rVV10", "starting_structure": "a guess, made by putting other elements into another crystal's structure, and relaxing or resizing it with learned potentials"}, "ground_state": {"method": "r²SCAN+rVV10", "program": "our DFT code", "energy_above_hull_meV_per_atom": 0, "magnetic_order": "none"}, "notes_on_the_results": {"notes": ["Part of Sb 5p lies far down, among the s bands, which pull its lower mark down to −8.6 eV, and can pull its centre too, which comes out at −3.30 eV, so neither is given as a value.", "The highest energy at which Cs 5p holds most of the states is −8.30 eV, with no empty range between that and the next filled states."]}, "run_times": {"this_property": ["Our DFT code, r²SCAN+rVV10 single point with density of states (16 atoms, 48 k-points, 280-point k-mesh for the density of states): 2.2 min on 16 vCPUs (Intel Xeon)."]}}